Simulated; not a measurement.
{"what": "One Ar atom of 50 eV hits α-quartz SiO₂(0001) with 9.7 geminal silanols per nm², after 6.3 exchanges per nm² of OH for F, along the normal, as an ion from a plasma would", "aimed_at": "a point 0.1 Å from the highest Si atom", "series": "Other records change one of the energy, the projectile, the angle, the aim and the surface.", "method": "Born–Oppenheimer dynamics on r²SCAN forces from plane-wave PAW DFT in VASP, at a cutoff of 400 eV, with the PAW files Si_GW, O_GW_new, H_GW, F_GW_new and Ar_GW, the Γ point, Gaussian smearing of 0.08 eV and no dipole correction. Our script moved the atoms by velocity Verlet, with a varying time step. The slab was relaxed in r²SCAN, to forces of 0.03 eV/Å, and starts at rest, with no thermal or zero-point motion. The Ar arrives as a neutral atom with 50 eV far from the surface, and stands for an ion that has been neutralised on its way in. The atoms at the slab's back are on weak springs, with friction and a mass of at least 16 daltons, so that they take up the shock as a deep solid would. Atoms over 4.8 Å to the side of the first contact have a weaker friction, which takes up what would have spread sideways, unless the projectile has touched them or they're off their sites. Spin-polarised states are tried as atoms come loose. They're also tried every 70 steps while a bond is broken. If a trial's state is lower, and the atom or group that gains the moment is loose, that gets the difference back as motion, having been pulled back by too high a state. Otherwise the difference is lost. Whatever comes clear of the slab is taken out of the cell, and its energy is corrected for the rest of its way by calculating it and the slab apart. The run ends 60 fs after the last atom had 1 eV or was on its way out, or at a limit of time or steps. It goes on for up to 510 fs after the hardest collision while a halogen, or a projectile heavier than He, is driven in and most of the energy is potential, since it may then rebound. If a bond has changed, an atom other than H is over 2 Å from its place, or the slab has gained or lost an atom, it's then relaxed with its back held, which is a sudden quench.", "surface": "The slab was cut from the bulk crystal, with five planes of Si. Its lowest layers are held at the bulk's places, and their cut bonds are capped with OH. Its top was annealed with the learned potential PET-MAD-S 1.6, and r²SCAN+rVV10 then chose among several forms. The modified layer is the lowest of 8,258 structures that a search on learned potentials tried, of which r²SCAN+rVV10 in our DFT code relaxed and ranked the best. It needn't be the form that a plasma leaves. The cell is Si₃₅O₇₅F₉H₁₉, over 144 Å², and 9.5 Å thick. Here only 49 atoms count as its back, and the rest are free. Before the impact, as judged by distance, 9 of the cell's 9 F atoms are already bonded to the host (as 5 SiF and 2 SiF₂).", "known_errors": "This is one trajectory, and no yield or mean. The first collision changes smoothly with the aim and the energy, but what leaves and what damage stays can change wholly with a shift of a few tenths of an Å, as a real surface's vibrations would bring. The surface is undamaged, where one under a plasma is soon disordered. The electrons stay in their ground state, so an ion's neutralisation energy and any heating of the electrons are left out. Along the part of its path that lies no more than 1 Å outside the slab, Lindhard and Scharff's formula puts the projectile's loss to them at 0.9 eV (2% of its energy), which is only a rough guide for so slow an atom, and ignores the slab's gap, which should lessen it. The usual cells' sizes and frictions were tested with the learned potential NEP89 and a ZBL repulsion, on 780 impacts of Ar at 25 to 75 eV on 13 surfaces, against cells of about 800 to 1,500 atoms, which for the amorphous ones were wider but no deeper. The projectile's fate was the same in 97%, and the energy that it kept differed by a mean 0.4% of the impact's. Where either cell lost an atom off its top, both lost as many in about 70%. The counts of broken bonds differed by 28% of their mean. This sort of impact hasn't been checked against measurements.", "depths": "Depths count down from the host's top, which is the highest atom of its own elements in the slab at rest, outside any loose molecule, and are negative above that. Bonds are judged by distance.", "first_atoms_near_the_line_of_flight_in_r²SCAN": [{"atom": "F", "depth_Å": -0.15, "off_the_line_by_Å": 1.1, "bonded_to": "1 Si", "its_shortest_bond_Å": 1.58, "Bader_charge_e": -0.83}, {"atom": "O", "depth_Å": 0.43, "off_the_line_by_Å": 1.5, "bonded_to": "1 Si and 1 H", "its_shortest_bond_Å": 0.98, "Bader_charge_e": -1.5}, {"atom": "Si", "depth_Å": 1.03, "off_the_line_by_Å": 0.1, "bonded_to": "3 O and 1 F", "its_shortest_bond_Å": 1.58, "Bader_charge_e": 3.23}, {"atom": "O", "depth_Å": 1.59, "off_the_line_by_Å": 1.41, "bonded_to": "2 Si", "its_shortest_bond_Å": 1.61, "Bader_charge_e": -1.61}], "outcome_in_r²SCAN": "The Ar is reflected, and keeps 1.28 eV (2.6% of its energy). Nothing else leaves within 312 fs. Once relaxed, atoms of the slab that have moved by over 1 Å: 3 Si, 5 O, 2 F and 5 H (the deepest began 2.9 Å beneath the host's top). The furthest move is 3.58 Å. Bonds between its remaining atoms that are broken: 2 Si–O and 1 Si–F. New ones: 3 Si–O and 1 Si–F (1.61 to 1.88 Å).", "the_trajectory_in_r²SCAN": {"fs": 312, "steps": 228, "the_projectile's_greatest_depth_Å": -0.03, "its_closest_approaches_Å": {"F": 1.58, "H": 1.87, "O": 1.75, "Si": 1.47}, "what_came_clear": [{"what": "Ar", "through": "the top", "clear_after_fs": 167, "kinetic_energy_far_away_eV": 1.28, "degrees_from_the_normal": 22, "turned_by_degrees": 158, "cost_of_the_rest_of_its_way_when_taken_out_eV": 0.02}], "greatest_kinetic_energy_of_one_of_the_slab's_atoms_eV": {"Si": {"in_the_trajectory": 9.88, "from_a_head-on_collision_of_two_free_atoms": 48.48}, "O": {"in_the_trajectory": 7.9, "from_a_head-on_collision_of_two_free_atoms": 40.84}, "H": {"in_the_trajectory": 0.61, "from_a_head-on_collision_of_two_free_atoms": 4.8}, "F": {"in_the_trajectory": 13.15, "from_a_head-on_collision_of_two_free_atoms": 43.68}}, "where_the_energy_is_at_the_end_eV": {"the_motion_of_all_that_left": 1.28, "the_motion_of_all_that_stayed": 10.55, "potential_energy": 19.97, "taken_up_by_friction": 18.84, "lost_by_the_total's_error": -0.63}, "some_steps": {"columns": ["fs", "the projectile's depth, Å", "its kinetic energy, eV", "its nearest atom, Å", "the slab's kinetic energy, eV", "the potential energy, eV"], "rows": [[0.8, -3.2, 50.02, "F 3.24", 0.0, -0.02], [5.0, -2.55, 49.87, "F 2.64", 0.0, 0.12], [9.2, -1.9, 48.39, "F 2.08", 0.03, 1.54], [13.6, -1.26, 40.58, "F 1.65", 1.06, 8.32], [18.6, -0.63, 25.73, "F 1.67", 9.87, 14.31], [22.2, -0.3, 12.58, "Si 1.48", 18.76, 18.68], [27.9, -0.07, 3.21, "Si 1.71", 31.45, 15.28], [47.0, -0.14, 2.22, "H 1.94", 24.58, 23.1], [68.0, -0.5, 1.55, "O 2.40", 16.96, 31.13], [92.0, -1.0, 1.27, "H 2.45", 17.29, 29.83], [141.5, -2.13, 1.31, "H 2.91", 16.37, 26.58], [165.5, -2.69, 1.3, "H 3.37", 14.13, 26.76], [206.9, null, null, null, 13.03, 24.65], [288.5, null, null, null, 11.43, 20.49]]}}, "the_hardest_collision": {"about": "The step with the greatest force on the projectile, before anything had left. Its potential energy counts from the slab at rest and the projectile far away, and is a single point in each method on r²SCAN's structures.", "fs": 22.2, "depth_Å": -0.3, "nearest_atom": "Si", "distance_Å": 1.48, "r²SCAN_force_eV_per_Å": 53.9, "the_projectile's_kinetic_energy_eV": 12.58, "potential_energy_eV": {"r²SCAN": 18.68, "r²SCAN+rVV10": 18.52, "PBEsol": 17.98, "RPBE": 19.3}, "the_methods'_spread": "1.32 eV, which is 3% of the impact's energy"}, "afterwards": {"about": "The slab was relaxed in r²SCAN to forces of 0.06 eV/Å, which can leave a few tenths of an eV of strain. The lasting energy is that of this slab, and of each atom or group that was taken out, relaxed and at rest, over the untouched slab's and the free projectile's. The other methods' are single points on r²SCAN's structures.", "lasting_energy_eV (negative is downhill)": {"r²SCAN": 6.94, "r²SCAN+rVV10": 6.88, "PBEsol": 6.43, "RPBE": 6.99}, "methods_on_its_sign": "they agree", "starting_places_with_no_like_atom_within_1_Å": "3 Si, 5 O, 2 F and 5 H", "the_furthest_moves_of_over_1_Å": ["F from -0.89 0.65 0.15 to -3.31 1.40 -2.38", "O from 0.73 -1.31 -0.43 to 2.49 -1.98 -1.95", "Si from -0.09 -0.03 -1.03 to -0.03 -0.25 -3.36", "H from -5.49 4.19 -0.18 to -6.74 5.73 0.91", "O from 3.42 -1.86 -2.39 to 4.54 -3.37 -1.19", "H from 2.60 -0.91 0.03 to 4.44 -0.42 0.74", "H from 0.28 -2.10 -0.09 to 1.72 -1.91 -1.36", "F from 4.92 -2.92 -0.53 to 6.61 -2.43 0.00", "H from 6.20 2.19 0.00 to 6.61 3.59 0.35", "O from 1.41 -6.14 -0.45 to 0.46 -5.65 0.36"]}, "starting_structure": {"about": "36 atoms at and beneath the first contact, relaxed in r²SCAN. All places are in Cartesian Å, with x and y from the aim, and z from the host's top. The line of flight crosses x = y = 0 at z = -1.03.", "cell": [[6.439, 11.153, 0.0], [-12.878, 0.0, 0.0], [0.0, 0.0, 23.5]], "r²SCAN_gap_on_these_k-points_eV": 6.53, "atoms": ["F -0.89 0.65 0.15", "F 2.76 3.87 0.06", "H 2.60 -0.91 0.03", "O 3.56 -0.70 -0.02", "F 0.05 -3.92 -0.02", "H 0.28 -2.10 -0.09", "H 3.94 1.03 -0.16", "O 4.38 1.88 -0.43", "O 0.73 -1.31 -0.43", "F -4.29 0.25 -0.54", "F -0.46 3.36 -0.62", "Si -0.09 -0.03 -1.03", "Si 3.60 3.15 -1.06", "Si -1.04 4.75 -1.08", "Si -3.83 -3.23 -1.09", "Si 0.81 -4.82 -1.11", "Si 4.38 -1.57 -1.13", "O 1.08 0.91 -1.59", "O -3.57 2.47 -1.60", "O -2.61 -2.33 -1.62", "O 2.04 -3.95 -1.68", "O -1.14 -0.31 -2.23", "O 2.59 2.87 -2.30", "O 3.42 -1.86 -2.39", "Si -2.18 -1.38 -2.86", "Si 1.52 1.81 -2.87", "Si 2.41 -3.00 -2.93", "O -3.47 -0.67 -3.52", "O 0.24 2.53 -3.53", "O 1.10 -2.30 -3.54", "O -2.34 2.54 -3.97", "O 2.20 0.90 -4.03", "O -1.47 -2.25 -4.02", "Si -0.90 2.30 -4.66", "Si -0.02 -2.49 -4.69", "O -0.87 0.81 -5.27"]}, "run_times": ["r²SCAN relaxation in VASP (138 atoms): 1,604 s on 32 vCPUs (Intel Xeon).", "single points of a free atom or molecule in VASP, in several spin states (r²SCAN) (1 atoms): 32 s on 16 vCPUs (AMD EPYC).", "a leg of a r²SCAN trajectory in VASP, 2 runs (139 atoms): 4,435 to 7,318 s each on 32 vCPUs (Intel Xeon).", "r²SCAN relaxation in VASP, after an impact, 2 runs (138 atoms): 898 to 3,809 s each on 32 vCPUs (Intel Xeon).", "single points in VASP (r²SCAN, r²SCAN+rVV10, PBEsol, RPBE), 3 runs (138 to 139 atoms): 277 to 397 s each on 32 vCPUs (AMD EPYC).", "single points of a free atom or molecule in VASP, in several spin states (r²SCAN, r²SCAN+rVV10, PBEsol, RPBE) (1 atoms): 54 s on 16 vCPUs (AMD EPYC).", "r²SCAN single point in VASP, with Bader's charges by critic2 (138 atoms): 198 s on 32 vCPUs (AMD EPYC)."]}